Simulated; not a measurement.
{"series": "Adsorption of water and the alcohols, ROH, on a free monolayer of MoS₂", "what_changes": "the group R", "about": "These values are gathered from the members' own records, and the series may have further members that aren't given here. A pair of members is compared in the methods that have both. The methods disagree on it if two put it in opposite orders, each by more than any stated margin, and it's otherwise too close to tell if one is within that margin. Signs are counted likewise. A percentage is null where the mean size is within the margin. Agreement between methods doesn't show that they're right.", "quantities": [{"quantity": "adsorption energy, in eV", "methods_and_checks": ["Plane-wave PAW DFT, with one adsorbate in a periodic slab's cell. A learned potential proposed the poses, r²SCAN+rVV10 relaxed the best, and the other functionals took its lowest structure, which they relaxed again on metals and left as it was elsewhere, so another form may be lower in them. Each value is for the lowest structure found in which the adsorbate stays whole, counted from the clean slab and the free adsorbate, and is negative for binding. A member that reacted in every start, or in effect in its lowest structure, is missing. Reactions weren't searched for and no barrier was calculated, so a member with no remark on a lower product may be only metastable too. Members can also differ in their cell, as each one's coverage shows, and unlike surfaces in their slab's thickness and in how fully they're ended."], "members": [{"member": "H2O", "note": "0.7 per nm²; no bond to the surface; its class is unchecked against measurements", "r²SCAN+rVV10": -0.14, "rev-vdW-DF2": -0.13, "RPBE-D3": -0.14, "HSE06-D3": -0.16, "ωB97M-V": -0.14}, {"member": "MeOH", "note": "0.7 per nm²; no bond to the surface; its class is unchecked against measurements", "r²SCAN+rVV10": -0.24, "rev-vdW-DF2": -0.22, "RPBE-D3": -0.22, "HSE06-D3": -0.27, "ωB97M-V": -0.26}, {"member": "EtOH", "note": "0.7 per nm²; no bond to the surface; its class is unchecked against measurements", "r²SCAN+rVV10": -0.29, "rev-vdW-DF2": -0.28, "RPBE-D3": -0.3, "HSE06-D3": -0.35, "ωB97M-V": -0.33}, {"member": "iPrOH", "note": "0.7 per nm²; no bond to the surface; its class is unchecked against measurements", "r²SCAN+rVV10": -0.33, "rev-vdW-DF2": -0.32, "RPBE-D3": -0.35, "HSE06-D3": -0.41, "ωB97M-V": -0.38}, {"member": "tBuOH", "note": "0.7 per nm²; no bond to the surface; its class is unchecked against measurements", "r²SCAN+rVV10": -0.34, "rev-vdW-DF2": -0.33, "RPBE-D3": -0.34, "HSE06-D3": -0.43, "ωB97M-V": -0.4}, {"member": "phenol", "note": "0.7 per nm²; no bond to the surface; its class is unchecked against measurements", "r²SCAN+rVV10": -0.58, "rev-vdW-DF2": -0.55, "RPBE-D3": -0.6, "HSE06-D3": -0.77, "ωB97M-V": -0.7}], "agreement": {"margin": 0.05, "all methods": {"on_each_member's_sign": {"agree": 6, "disagree": 0}, "on_each_pair's_order": {"agree": 11, "disagree": 0, "too_close_to_tell": 4}}, "rev-vdW-DF2 against r²SCAN+rVV10": {"on_each_member's_sign": {"agree": 6, "disagree": 0}, "on_each_pair's_order": {"agree": 11, "disagree": 0, "too_close_to_tell": 4}, "mean_difference": 0.015, "mean_absolute_difference_as_percent_of_the_mean_size": 4.7, "mean_absolute_difference_in_changes_between_members_as_percent_of_their_mean_size": 5.1}, "RPBE-D3 against r²SCAN+rVV10": {"on_each_member's_sign": {"agree": 6, "disagree": 0}, "on_each_pair's_order": {"agree": 11, "disagree": 0, "too_close_to_tell": 4}, "mean_difference": -0.005, "mean_absolute_difference_as_percent_of_the_mean_size": 3.6, "mean_absolute_difference_in_changes_between_members_as_percent_of_their_mean_size": 10.6}, "HSE06-D3 against r²SCAN+rVV10": {"on_each_member's_sign": {"agree": 6, "disagree": 0}, "on_each_pair's_order": {"agree": 11, "disagree": 0, "too_close_to_tell": 4}, "mean_difference": -0.0783, "mean_absolute_difference_as_percent_of_the_mean_size": 24.5, "mean_absolute_difference_in_changes_between_members_as_percent_of_their_mean_size": 41.3}, "ωB97M-V against r²SCAN+rVV10": {"on_each_member's_sign": {"agree": 6, "disagree": 0}, "on_each_pair's_order": {"agree": 11, "disagree": 0, "too_close_to_tell": 4}, "mean_difference": -0.0483, "mean_absolute_difference_as_percent_of_the_mean_size": 15.1, "mean_absolute_difference_in_changes_between_members_as_percent_of_their_mean_size": 28.7}}}]}